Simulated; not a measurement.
{"reaction": "Hf(CH3O)(MeCp)2(CH3) + HOSiH2OSiH2OH → Hf(OSiH2OSiH2OH)(CH3O)(MeCp)(CH3) + MeCpH", "site": "HOSiH2OSiH2OH stands for a pair of neighbouring silanols. The surface is silica.", "what": "Exchange. It was sought as a relay, in which the first OH binds to the molecule's centre and gives its H to the second OH, which gives its own to the ligand.", "abbreviations": {"MeCpH": "1-methylcyclopentadiene, C6H8", "MeCp": "methylcyclopentadienyl, C6H7"}, "about": "In area-selective deposition, unwanted growth often starts at a few sites or flaws of the surface that should stay bare. This is one first reaction at such a site, of a precursor, a fragment of one, an inhibitor, a co-reactant or a by-product. The second reactant is a small molecule that stands for one site of a surface, and its other groups only cap the bonds that would go on into the solid. It's free in the gas, so it lacks the solid's stiffness, crowding and neighbouring sites, and a cap that bends round and binds can set a value or a trend. Each molecule is taken as a monomer, though some dimerise, as many of Al's do. The entropies and rates are those of two free molecules, so they don't give a chance of sticking to a surface. The reaction was listed by rule, so the same pair may react faster in another way, and its molecules may never have been made. A complex may be held by a cap, and needn't be the lowest. Formulas show which atoms were joined at the start, and no multiple bonds.", "method": {"program": "PySCF 2.15.1, in Gaussian basis sets with density fitting. Elements beyond Kr have scalar-relativistic core potentials, and lighter ones no relativity.", "search": "The learned potential OrbMol-v2 searched each molecule's shapes, conformers and spins. It sought the path from random guesses with the bonds half made, and by drawing the free molecules together, and followed each saddle down on both sides. Isomers of one complex are taken to interconvert freely.", "structures": "The lowest few forms of each molecule and the lowest path's saddles were relaxed in ωB97X-D3(BJ), in def2-TZVP with def2-SVP on C and H. So were that path's intermediates, and the reactants' complex and the deepest one where the potential binds them by over 34 kJ/mol, in one whole spin. That functional also gave the harmonic vibrations (by finite differences), the dipoles, the Mayer bond orders and the Hirshfeld charges, whose free atoms are spherical, spin-restricted Hartree–Fock ones.", "energies": "Single points on those structures in def2-TZVPD, with no counterpoise correction. ωB97M-V is the main method, and each molecule has the spin that is lowest in it. Open shells are unrestricted, and so is a singlet saddle, pair's complex or molecule with a partly filled d shell, where ωB97X-D3(BJ) finds that lower. Those states were tested for stability only in that functional, from which the others start. The d⁰ molecules of Cr, Ru and Os were tested too, unless a doubt says otherwise, but are taken as open shells only where all four functionals prefer that by 8 kJ/mol or more, since exact exchange favours it. Other singlet molecules are restricted and untested. r²SCAN has no exact exchange, and usually puts barriers too low. Spin–orbit coupling is left out, but for the levels of free O, OH and halogen atoms, which are from separate first-order PBE0 runs in our DFT code.", "thermal_terms": "Ideal gases at 1 bar, of rigid rotors with unscaled harmonic vibrations, each in one conformer. The entropy of modes under about 100 cm⁻¹ is damped by Grimme's formula. All the methods share these terms."}, "known_errors": ["Against measurements on small molecules, ωB97M-V missed three of our five marks. Its reaction enthalpies are off by 7 kJ/mol on average (8%) in 27 cases with no transition metal, which passed, and by 20 (24%) in 14 with one, which missed. Its 16 rates of abstraction are off threefold on average, which passed. Its 12 other rates are off twentyfold, and their changes between like cases by 106%, which missed. The worst are its only two of transition metals: Ti(NMe2)4 with NH3 is ten million times too slow, for no known reason, and Fe(CO)4 with H2, which changes spin, 20,000 times too fast. Its 20 activation energies are off by 7 kJ/mol (42%), which missed. In that order CCSD(T), which lacks that Ti case, is off by 6%, 16%, elevenfold, eightfold and 21%. Four more cases have no calculated rate. Nearly all the rates are of silanes and germanes, and none is of Mo, W, Ru, Rh or Ir, nor of an exchange between centres, a silylation, an addition to an oxo or a transfer of O.", "In 47 random cases with a rate, most of them small, a separate search from other random starts gave one over ten times higher in 1 (2%), by 300,000 times, and over ten times lower in 2.", "DFT refines only the potential's lowest saddle for a stage, unless that fails. ", "No site's model was checked against a measurement on a surface. So a small difference between two sites may be chance."], "molecules": {"Hf(CH3O)(MeCp)2(CH3)": {"spin": "singlet", "reacting_bonds": ["Hf–C 2.50 Å, order 0.37; summed over that group's 5 donor atoms, 1.63"], "charges_e": ["Hf +0.56"], "dipole_D": 1.67, "symmetry_number": 1}, "HOSiH2OSiH2OH": {"spin": "singlet", "reacting_bonds": ["H–O 0.97 Å, order 0.93", "H–O 0.96 Å, order 0.94"], "dipole_D": 2.44, "symmetry_number": 1}, "Hf(OSiH2OSiH2OH)(CH3O)(MeCp)(CH3)": {"spin": "singlet", "reacting_bonds": ["Hf–O 1.99 Å, order 0.90", "H–O 0.98 Å, order 0.85"], "charges_e": ["Hf +0.68"], "dipole_D": 2.39, "symmetry_number": 1}, "MeCpH": {"spin": "singlet", "reacting_bonds": ["H–C 1.11 Å, order 0.92"], "dipole_D": 0.74, "symmetry_number": 1}}, "doubts": ["Some of these results are doubtful; see the notes after them."], "notes_on_the_results": {"doubts": ["In the product the new group has bent back and binds the metal again (Hf–O 2.51 Å, order 0.26), which lowers its enthalpy and entropy. A surface may not allow that, unless it's by a neighbouring group of the site itself.", "On the potential the singlet saddle's descent towards the reactants stops in a strained form, about 34 kJ/mol over them. The way between the two wasn't sought, so the barrier may be higher."]}, "run_times": ["search over shapes, conformers and spins, with the learned potential OrbMol-v2, 2 runs (33 to 36 atoms): 184 to 297 s each on 16 vCPUs (AMD EPYC, Intel Xeon).", "ωB97X-D3(BJ) relaxations and vibrations, and single points in four functionals, in PySCF (36 atoms): 8,254 s on 16 vCPUs (AMD EPYC).", "search over shapes, conformers and spins, with the learned potential OrbMol-v2, 2 runs (11 to 14 atoms): 27 to 36 s each on 4 vCPUs (AMD EPYC, Intel Xeon).", "ωB97X-D3(BJ) relaxations and vibrations, and single points in four functionals, in PySCF (11 atoms): 267 s on 8 vCPUs (AMD EPYC).", "ωB97X-D3(BJ) relaxations and vibrations, and single points in four functionals, in PySCF (33 atoms): 6,264 s on 32 vCPUs (AMD EPYC).", "ωB97X-D3(BJ) relaxations and vibrations, and single points in four functionals, in PySCF (14 atoms): 354 s on 4 vCPUs (AMD EPYC).", "search for a reaction's path, with the learned potential OrbMol-v2 (47 atoms): 2,675 s on 16 vCPUs (Intel Xeon).", "ωB97X-D3(BJ) saddle search and vibrations, and single points in four functionals, in PySCF, 3 runs (47 atoms): 14,432 to 25,523 s each on 32 vCPUs (AMD EPYC, Intel Xeon).", "ωB97X-D3(BJ) relaxation of a complex, its vibrations, and single points in four functionals, in PySCF, 4 runs (47 atoms): 14,891 to 23,776 s each on 32 vCPUs (AMD EPYC, Intel Xeon).", "search for a reaction's path, with the learned potential OrbMol-v2 (47 atoms): 2,481 s on 32 vCPUs (Intel Xeon).", "ωB97X-D3(BJ) relaxation of a complex, in PySCF (47 atoms): 5,674 s on 32 vCPUs (Intel Xeon)."]}